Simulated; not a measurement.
{"material": "Fm-3m PrH₂(111) on P3₁21 Te(10-10)", "family": "metals on semiconductors and insulators", "design": {"substrate": "Te", "film": "PrH2", "fit": 1}, "method": "Our DFT code. r²SCAN+rVV10 with PAW at 480 eV and a dipole correction, on two stoichiometric slabs that meet at one interface, in vacuum. A metal's slab is about 12 Å thick, and another's about 18 to 22 Å, or less in the densest crystals. The learned potential PET-MAD, with D3, thins the strained film, relaxes each slab's far face, and searches the placings of a few stored endings. It moves a magnetic metal, and some other magnets, only as a whole, and those thin as a usual metal does. For up to three pairs of endings, DFT then relaxes up to 6 Å on each side of the interface, with the rest of the film rigid, and the same atoms of each slab alone. The values are those of the pair with the highest work of separation less the cost of its two cuts, which is the potential's less what the bare slabs gain in DFT. Band edges are the unstrained bulk crystals' in HSE06, plus spin–orbit shifts from r²SCAN in VASP where an element is as heavy as Cu (in a magnet, only with Se, Br, Te or I). They are lined up by the atoms' potentials in each slab's middle, and followed to the interface along any field there. Where a metal's carriers enter r²SCAN's own bands, they are read just behind the relaxed atoms. The crystals were relaxed once beforehand in VASP's r²SCAN+rVV10, and PET-MAD ranked their faces.", "check_against_measurements": {"summary": "The barriers were compared with published measurements on 249 pairs, whatever face was measured and with a pair's two barriers related by its measured gap, and were 0.45 eV off for electrons and 0.53 for holes (root mean square), with the largest misses on wide gaps. Their differences between two substrates under one metal beat predicting none, though for electrons only narrowly without the gaps of over 5 eV, but those between two metals on one substrate didn't: they were 0.44 eV off against 0.38, though 70% of those measured at 0.2 eV or more had the right sign. The works were compared with those of 62 pairs, mostly from liquid drops on ceramics or glass and then raised by 28% (the median by which the solid metals' calculated surface energies exceed their liquids' measured surface tensions), and were 0.76 J/m² too high on average, most of all on nitrides, SiC and diamond, and their differences were worse than predicting none (1.04 against 0.54 J/m²). The dipole is unchecked. Where two metals' barriers were calculated to differ by 0.65 eV or more, the measured difference was typically a third of that, so a ranking of metals is the calculation's, and may not hold in real contacts. The 25 electron barriers that were calculated at 0.6 eV or less, with 1.5 eV or more for holes, were 0.5 eV too low on average. About a fifth of the library was added after this comparison: most of its magnets, ordered alloys and semimetals, every crystal of over 24 atoms, and those with Pr, Nd or a noble gas. Eleven electron barriers with those metals, seven of them Cr's, were then 0.77 eV off, or 0.43 without Cr on BN, which was 2.2 eV too low. Three more were stopped unfinished.", "properties": {"electron barrier": {"bar": "missed, with an error in a change of substrate of 0.63 eV, against a bar of 0.40 and 1.31 for predicting no change", "least_change_taken_as_resolved": "0.65 eV"}, "hole barrier": {"bar": "missed, with an error in a change of substrate of 0.80 eV, against a bar of 0.40 and 1.71 for predicting no change", "least_change_taken_as_resolved": "0.8 eV"}}, "failed": {"a barrier's change between two metals on one substrate": "an error of 0.44 eV, against a bar of 0.40 and 0.38 for predicting no change", "work of separation": "an error in a change of 1.04 J/m², against a bar of 0.45 and 0.54 for predicting no change"}}, "known_limit": "Against measurements of liquid metals on crystals with a gap, this method's works of separation did worse than predicting no change. They are those of ideal, clean faces, and can be many times the measured ones, above all on diamond, SiC and nitrides.", "no_result": "In the learned potential PET-MAD the two crystals' atoms mix at once, so the search found no abrupt interface.", "run_times": ["HSE06 band edges of a bulk crystal in our DFT code (3 atoms): 7 s on 16 vCPUs (AMD EPYC).", "r²SCAN+rVV10 potentials and edges of a bulk crystal in our DFT code (3 atoms): 4 s on 16 vCPUs (AMD EPYC)."]}